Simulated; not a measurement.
{"title": "Electromigration barriers: the divacancy in Al2Ca", "crystal": {"formula": "Al2Ca", "structure": "C15", "space group": "Fd-3m (227)", "r²SCAN conventional cell's edges in Å, and its angles": [7.983, 7.983, 7.983, 90.0, 90.0, 90.0]}, "method": "Plane-wave PAW DFT in our DFT code, in a periodic cell of 96 sites, at the perfect crystal's lattice at 0 K, with no spin–orbit coupling or zero-point energy. The learned potential PET-MAD proposed the starting structures, and gives none of the values. Structures and vibrations are r²SCAN's, without spin, with 0.25 eV of Gaussian smearing and k-points about 0.23 Å⁻¹ apart. Energies are single points on an interpolated mesh that is three times as fine, extrapolated from 0.15 eV of smearing to none, each with a search for lower electronic and magnetic states at 0.39 Å⁻¹. PBEsol and RPBE take those structures, scaled to their own volumes of the crystal. The smooth cutoff's middle is 360 eV in r²SCAN and 360 eV in the others. Each energy is corrected to zero pressure, by r²SCAN's stress and bulk modulus. The vibrations of the saddle of hop 4 and the saddle of hop 5 were run separately.", "lab_check": "This method missed its lab check. The main method differed from the measured values of 12 energies of vacancies' formation and migration by 12% on average; 5 elements' activation energies of self-diffusion by 3% on average; 5 elements' diffusion coefficients at high temperatures by a factor of 6.9 on average (all too low); 7 tracers' activation energies in compounds by 27% on average (5 too high); and 4 tracers' diffusion coefficients in compounds by a factor of 110 on average (all too low). Those are in Al, Co, Cu, Mo, MoSi2, Ni2Si, Ni3Al, NiAl, TiAl and W, and we found no firm value for Ru, Rh or Ir. Only the compounds' tracers were outside our limits. Compounds were taken as exactly stoichiometric, though a slight excess of one element can move their energies by more than these misses.", "our_tests": "In r²SCAN, in five or six crystals of high symmetry, cells of over twice the size moved 24 single defects' formation energies by 2% on average (0.13 eV at most), and 10 vacancies' barriers by 2% (0.08 eV). One of those cells' 9 searches for an interstitial missed its lowest form, by 0.2 eV. Denser k-points moved such energies by under 1% on average, and prefactors by up to threefold. A second search, on another potential, repeated 20 of 20 defects' barriers, and VASP's single points differed on 13 by under 1% on average (0.04 eV at most). A search can still miss a lower form or route. ", "about": "As this defect travels it carries 1 Al atom the other way and 1 Ca atom the other way. A migration barrier is the highest saddle of the lowest route found on which the defect advances without end, over the lowest form that has the same atoms, which needn't lie on that route. How much it carries depends on its number too, so the activation energy adds its formation energy, with atoms taken from or given to the bulk. That is an effective energy at 300 °C, with the chemical potentials that the bulk's single defects set at the exact composition. Rates are from classical harmonic transition-state theory, with the forms in equilibrium with each other, and are poor for barriers under about 0.15 eV. All methods use r²SCAN's vibrations of all the free atoms, in which any mode under 1.0 THz counts as that, but for a saddle's unstable one. Diffusion is that of a walk on the listed hops. A hop with no prefactor of its own takes that of r²SCAN's limiting one, and a form with no vibrations of its own takes the entropy of r²SCAN's lowest. The walk's count of parallel paths can be threefold off. The temperatures stand for a working chip, an accelerated test and the hottest step in making its wiring, at zero pressure. The current's force isn't calculated here. Lengths are in Å, volumes in Å³, charges in e and moments in μB. Bader charges are rough, and are left out where the program found their basins unstable.", "search": {"about": "The potential tried hops of near atoms of either element into an empty site, and of two in a chain where one alone fell back. The defect had to stay within about 5 Å across, with at most three further misplaced atoms or empty sites. It sought no saddle over 7 eV. r²SCAN screened the likely hops by single points, and refined the lowest routes by climbing-image elastic bands.", "on the potential": {"forms": 26, "elastic bands": 111}, "in r²SCAN": {"single points": 20, "relaxations": 3, "elastic bands": 5}}, "effective formation energy of its lowest form, eV": {"r²SCAN": 2.57, "PBEsol": 2.77, "RPBE": 2.33, "spread": "0.44 eV, or 17% of their mean size"}, "binding energy of form 1 against its parts far apart (Al vacancy and Ca vacancy), in eV, positive if bound": {"r²SCAN": 0.24, "PBEsol": 0.22, "RPBE": 0.21}, "supercell": [[7.9829, 7.9829, 7.9829], [-7.9829, 7.9829, 7.9829], [-7.9829, -7.9829, 7.9829]], "perfect crystal, in r²SCAN": {"Al": {"mean Bader charge": -0.64, "mean Bader volume": 24.5}, "Ca": {"mean Bader charge": 1.27, "mean Bader volume": 14.6}}, "forms, with energies over each method's lowest": [{"form": 1, "energy, eV": {"r²SCAN": 0.0, "PBEsol": 0.0, "RPBE": 0.0}, "in r²SCAN": {"parts": [{"part": "Al vacancy", "neighbours": {"Al": "2 at 2.85, 3 at 2.88, 1 at 2.97", "Ca": "2 at 3.16, 3 at 3.32"}, "neighbours in the perfect cell": {"Al": "6 at 2.82", "Ca": "6 at 3.31"}, "neighbours' mean Bader charges": {"Al": -0.7, "Ca": 1.29}}, {"part": "Ca vacancy", "neighbours": {"Ca": "2 at 3.22, 2 at 3.27", "Al": "8 at 3.33, 2 at 3.39, 1 at 3.47"}, "neighbours in the perfect cell": {"Al": "12 at 3.31", "Ca": "4 at 3.46"}, "neighbours' mean Bader charges": {"Ca": 1.31, "Al": -0.61}}], "the parts' distances from each other": [3.31], "structure": {"elements, in order": "Al63Ca31", "positions": [[1.1031, 3.095, 3.095], [-4.9695, 9.0475, 10.9985], [-4.9694, -4.9675, 9.0475], [-3.0109, 0.977, 4.997], [-2.9884, 2.9879, 6.9691], [-1.0021, 1.003, 6.9611], [-0.974, 3.0192, 5.0012], [1.0264, 5.0266, 5.0264], [1.0169, 7.0042, 7.0042], [3.0074, 5.0146, 7.0116], [-4.9754, -0.9715, 12.9974], [-3.0008, -2.9986, 8.9851], [-2.9927, -0.9905, 10.9703], [-8.9689, 4.9876, 18.9479], [-0.9981, -0.9944, 8.9671], [0.994, 0.9979, 8.9731], [0.9935, 2.9926, 10.9784], [-4.9863, 8.9763, 18.954], [2.9956, 2.9977, 8.9861], [4.9903, 5.0013, 8.9798], [-3.0166, -1.0055, 3.009], [-8.9797, 5.0155, 10.9698], [-1.0183, -1.0579, 0.9102], [-6.9887, 0.9901, 8.9809], [-6.9892, 2.9954, 10.9755], [-4.987, 1.0034, 10.9807], [-4.9862, 2.9882, 8.9764], [-2.9953, 4.991, 8.9764], [-3.0001, 6.984, 10.9716], [-0.997, 4.9837, 10.9821], [-0.9939, 6.9893, 8.9836], [1.0122, 8.9869, 8.9869], [1.0181, 10.9758, 10.9759], [2.973, 8.9584, 10.9999], [-5.0098, 3.0172, 16.9411], [-2.9923, 0.9969, 12.9841], [-3.0165, 3.0092, 14.9601], [-1.0182, 0.9099, 14.9076], [-0.9964, 2.9869, 12.9986], [0.9804, 4.9627, 13.0063], [-7.0034, -1.0279, 7.0038], [-5.0199, -3.0203, 7.0025], [-5.0118, -1.0191, 5.0099], [-10.978, 0.9934, 12.9737], [-10.9828, 2.9891, 14.967], [-8.9765, 1.0007, 14.9724], [-8.9798, 2.9992, 12.9666], [-7.0026, 5.0231, 12.9461], [-7.0036, 7.0038, 14.9383], [-5.0118, 5.0101, 14.9467], [-5.0201, 7.0023, 12.9454], [-3.0007, 8.9852, 12.9673], [-2.9929, 10.97, 14.9756], [-0.998, 8.9669, 14.9717], [-0.9857, 10.9646, 12.9706], [1.0149, 12.9595, 12.9598], [-7.0191, 6.9439, 6.9441], [-4.9701, 4.9772, 6.9677], [-12.9531, -1.0153, 12.9605], [-3.0105, 4.997, 16.9427], [-10.9715, -1.0136, 10.9708], [-8.9571, -2.9815, 11.0023], [-8.985, -1.0219, 8.986], [4.0454, 4.0364, 4.0366], [5.9609, 5.9603, 5.9608], [0.0075, 3.9992, 8.0009], [2.0, 5.9957, 9.9879], [4.1008, 8.0903, 8.09], [0.0106, -0.0066, 11.9609], [-5.9886, -5.9967, 5.9759], [-3.9988, -4.0038, 4.0052], [-1.9979, -1.9833, 5.966], [-0.1048, 0.1407, 3.8294], [1.9859, 1.9956, 5.9785], [-3.9987, 4.0053, 11.9622], [-1.998, 5.9662, 13.9824], [-0.0139, 7.9706, 11.9849], [-5.9807, 1.9882, 5.9826], [-3.8826, 3.886, 3.8859], [-1.9974, 5.984, 5.984], [-8.0877, -4.1538, 8.1238], [-5.9968, -2.0043, 9.9786], [-4.0026, -0.0082, 7.9927], [-1.9937, 1.996, 9.9749], [-7.9966, 4.0019, 15.954], [-5.9807, 5.9824, 17.9542], [-4.0027, 7.9927, 15.9577], [-9.9766, 1.992, 9.9788], [-7.9725, 3.9777, 7.9767], [-5.9893, 5.9761, 9.9694], [-3.9789, 7.9817, 7.9813], [-1.9956, 9.9776, 9.9777], [-7.9753, 0.0179, 11.9821], [-5.983, 2.0049, 13.9786]]}}}, {"form": 2, "energy, eV": {"r²SCAN": 0.16, "PBEsol": 0.14, "RPBE": 0.15}, "in r²SCAN": {"parts": ["Al vacancy", "Ca vacancy"], "the parts' distances from each other": [5.19]}}, {"form": 3, "energy, eV": {"r²SCAN": 0.21, "PBEsol": 0.19, "RPBE": 0.19}, "in r²SCAN": {"parts": ["Al vacancy", "Ca vacancy"], "the parts' distances from each other": [5.19]}}], "hops, with energies likewise": [{"hop": 1, "from form": 1, "to form": 1, "moves": ["Ca goes 2.99 Å along about ⟨1-11⟩, from Ca's site to Ca's site"], "saddle, eV": {"r²SCAN": 0.39, "PBEsol": 0.37, "RPBE": 0.33}}, {"hop": 2, "from form": 3, "to form": 1, "moves": ["Ca goes 3.07 Å along about ⟨111⟩, from Ca's site to Ca's site"], "saddle, eV": {"r²SCAN": 0.77, "PBEsol": 0.74, "RPBE": 0.66}}, {"hop": 3, "from form": 1, "to form": 1, "moves": ["Al goes 2.94 Å along about ⟨110⟩, from Al's site to Al's site"], "saddle, eV": {"r²SCAN": 0.82, "PBEsol": 0.75, "RPBE": 0.71}, "r²SCAN Vineyard prefactor from form 1, THz": 12.0}, {"hop": 4, "from form": 1, "to form": 2, "moves": ["Al goes 2.9 Å along about ⟨011⟩, from Al's site to Al's site"], "saddle, eV": {"r²SCAN": 0.86, "PBEsol": 0.8, "RPBE": 0.75}, "r²SCAN Vineyard prefactor from form 1, THz": 7.1}, {"hop": 5, "from form": 1, "to form": 3, "moves": ["Al goes 2.89 Å along about ⟨101⟩, from Al's site to Al's site"], "saddle, eV": {"r²SCAN": 0.94, "PBEsol": 0.86, "RPBE": 0.81}, "r²SCAN Vineyard prefactor from form 1, THz": 7.9}], "directions": {"in any direction": {"the hops in one period of r²SCAN's route, each in some orientation and sense": [3, 1, 3, 1], "limiting hop": {"r²SCAN": 3, "PBEsol": 3, "RPBE": 3}, "migration barrier, eV": {"r²SCAN": 0.82, "PBEsol": 0.75, "RPBE": 0.71, "spread": "0.11 eV, or 15% of their mean size"}, "activation energy, with its formation, eV": {"r²SCAN": 3.39, "PBEsol": 3.53, "RPBE": 3.04, "spread": "0.48 eV, or 15% of their mean size"}, "r²SCAN migration volume": 2.8, "r²SCAN barrier in the fixed cell, with the structures' own k-points and smearing, eV": {"our DFT code": 0.84, "VASP's single points on our DFT code's structures": 0.84}, "rates": {"r²SCAN unstable mode, i THz": 3.5, "r²SCAN Vineyard prefactor from form 1, in the fixed cell, THz": 12.0, "prefactor with thermal expansion, as used, THz": 22.0, "log10 of the passages over one such saddle each way, per second, over the number of defects in the lowest form": {"100 °C": {"r²SCAN": 2.2, "PBEsol": 3.2, "RPBE": 3.7, "spread": 1.5}, "300 °C": {"r²SCAN": 6.1, "PBEsol": 6.7, "RPBE": 7.1, "spread": 1.0}, "400 °C": {"r²SCAN": 7.2, "PBEsol": 7.7, "RPBE": 8.0, "spread": 0.8}}}, "log10 of the defect's own diffusion coefficient at 300 °C, in cm²/s": {"r²SCAN": -9.4, "PBEsol": -8.8, "RPBE": -8.4}, "limiting saddle, in r²SCAN": {"moving atoms": [{"element": "Al", "off the straight line": 0.18, "neighbours": {"Al": "1 at 2.57, 1 at 2.65", "Ca": "1 at 3.05, 1 at 3.15"}}], "structure": {"elements, in order": "Al63Ca31", "positions": [[1.0358, 3.0156, 3.0734], [-5.0112, 9.0109, 10.9954], [-4.9809, -4.9783, 9.044], [-3.0135, 0.9764, 5.0213], [-2.9901, 2.9901, 6.9751], [-1.0077, 1.0077, 6.9989], [-0.9764, 3.0135, 5.0213], [1.026, 5.0141, 5.02], [1.0292, 7.0055, 7.0014], [3.0371, 5.0387, 7.0118], [-4.9708, -0.9782, 12.9956], [-3.0131, -3.0117, 8.992], [-3.003, -0.9945, 10.9634], [-8.9713, 4.9785, 18.9452], [-1.015, -1.0141, 8.9669], [1.0141, 1.0149, 8.9669], [0.9945, 3.0029, 10.9634], [-4.9785, 8.9713, 18.9452], [3.0117, 3.0131, 8.992], [4.9784, 4.981, 9.044], [-3.0157, -1.0359, 3.0735], [-9.0109, 5.0113, 10.9954], [-0.0973, 0.0972, 0.9815], [-6.9952, 0.993, 8.9729], [-6.9928, 3.0038, 10.9698], [-5.0014, 0.9911, 10.9655], [-4.9966, 2.9953, 8.9745], [-2.9953, 4.9966, 8.9745], [-3.0038, 6.9928, 10.9699], [-0.9911, 5.0014, 10.9655], [-0.993, 6.9952, 8.9729], [1.0312, 8.9827, 8.9778], [1.0148, 10.9663, 10.9673], [2.9892, 8.9597, 11.0034], [-4.9924, 3.01, 16.9413], [-3.0153, 1.0049, 12.9478], [-3.0411, 3.041, 14.9057], [-0.9986, 0.9985, 14.7165], [-1.0048, 3.0151, 12.9478], [0.9781, 4.9708, 12.9956], [-7.0055, -1.0292, 7.0014], [-5.0387, -3.0371, 7.0118], [-5.0142, -1.026, 5.02], [-10.9728, 0.9865, 12.9708], [-10.9948, 2.9723, 14.9769], [-8.975, 0.9969, 14.9695], [-8.9874, 2.9975, 12.9705], [-7.0004, 5.0087, 12.9675], [-6.9953, 6.9953, 14.9684], [-5.0076, 5.0076, 14.9464], [-5.0087, 7.0004, 12.9676], [-2.9975, 8.9873, 12.9705], [-2.9722, 10.9948, 14.9769], [-0.9969, 8.975, 14.9695], [-0.9865, 10.9728, 12.9709], [1.0165, 12.9504, 12.9434], [-6.955, 6.955, 6.8437], [-4.9639, 4.9639, 6.9537], [-12.9505, -1.0165, 12.9433], [-3.0101, 4.9925, 16.9413], [-10.9663, -1.0148, 10.9673], [-8.9597, -2.9893, 11.0034], [-8.9828, -1.0312, 8.9778], [4.0256, 4.0189, 4.0313], [5.9886, 5.9879, 5.9611], [0.0158, 4.0134, 8.0012], [2.0266, 6.0145, 9.9782], [4.2217, 8.1221, 8.1338], [0.0121, -0.0122, 11.8969], [-5.9879, -5.9885, 5.961], [-4.019, -4.0256, 4.0312], [-2.011, -2.0036, 5.9899], [-0.0718, 0.0717, 4.0339], [2.0036, 2.0109, 5.9898], [-4.0081, 4.008, 11.9456], [-1.9949, 5.9768, 13.9799], [-0.0113, 7.9739, 11.9789], [-5.9843, 1.9905, 5.9843], [-3.8832, 3.8832, 3.8879], [-1.9905, 5.9842, 5.9843], [-8.1221, -4.2218, 8.1337], [-6.0145, -2.0265, 9.9782], [-4.0134, -0.0157, 8.0012], [-2.0015, 2.0015, 9.961], [-7.998, 3.9892, 15.961], [-5.9757, 5.9757, 17.9445], [-3.9892, 7.998, 15.961], [-9.9675, 2.0046, 9.9778], [-7.9712, 4.0108, 7.9828], [-5.9768, 5.9767, 9.9931], [-4.0108, 7.9713, 7.9828], [-2.0046, 9.9675, 9.9778], [-7.9739, 0.0112, 11.9789], [-5.9768, 1.9949, 13.9799]]}}}}, "for reference, copper's vacancy, calculated alike": {"migration barrier, eV": {"r²SCAN": 0.81, "PBEsol": 0.82, "RPBE": 0.69}, "activation energy, with its formation, eV": {"r²SCAN": 1.96, "PBEsol": 2.07, "RPBE": 1.68}}, "run_times": ["r²SCAN relaxation of the crystal, and its stresses in each functional, in our DFT code (6 atoms): 47 s on 16 vCPUs (AMD EPYC).", "r²SCAN relaxation in our DFT code (96 atoms): 10 s on 16 vCPUs (AMD EPYC).", "r²SCAN single point, with a search for lower electronic states, in our DFT code, 9 runs (94 to 96 atoms): 11 to 18 s each on one H200.", "PBEsol single point, with a search for lower electronic states, in our DFT code, 9 runs (94 to 96 atoms): 9 to 16 s each on one H200.", "RPBE single point, with a search for lower electronic states, in our DFT code, 9 runs (94 to 96 atoms): 10 to 17 s each on one H200.", "r²SCAN vibrations in our DFT code, 4 runs (94 to 96 atoms): 8 to 161 s each on one H200.", "search for forms and paths on a learned potential (94 atoms): 628 s on 16 vCPUs (AMD EPYC).", "r²SCAN single points on proposed structures in our DFT code, 4 runs (94 atoms): 7 to 10 s each on one H200.", "r²SCAN relaxation in our DFT code, 3 runs (94 atoms): 7 s each on one H200.", "r²SCAN climbing-image elastic band in our DFT code, 5 runs (94 atoms): 13 to 17 s each on one H200."]}